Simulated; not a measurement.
{"formula": "SrIrSiN", "space_group": "P4/nmm", "property": "plasma frequency and Fermi velocity", "method": {"name": "r²SCAN", "program": "The DFT code and BoltzTraP2 26.3.1", "known_error": "In our tests on 28 metals, its plasma frequencies missed the measured ones by 13% in the median and were mostly too high, most of all in the magnets Fe and FeSn, at 1.7 and 2.6 times the measured."}, "notes": ["BoltzTraP2 interpolated the bands from 360 irreducible k-points. The sums over the Fermi surface are at 300 K, without spin–orbit coupling. The plasma frequency is Drude's, unscreened. All electrons are taken to have one mean free path λ, which isn't calculated. Correlations that make electrons heavier are left out."], "values": {"plasma_frequency_eV": 2.22, "rms_fermi_velocity_1e5_m_per_s": 5.42, "resistivity_times_mean_free_path_1e-16_ohm_m2": 61.8, "lowest_plasma_frequency_eV": 0.9, "highest_plasma_frequency_eV": 2.64, "resistivity_times_mean_free_path_along_best_axis_1e-16_ohm_m2": 45.5, "resistivity_times_mean_free_path_along_worst_axis_1e-16_ohm_m2": 217}, "structure": {"origin_choice": 2, "cell": {"a": 3.999, "c": 8.479}, "sites": [["Sr", "2c", 0.25, 0.25, 0.3511], ["Ir", "2a", 0.75, 0.25, 0], ["Si", "2c", 0.25, 0.25, 0.8494], ["N", "2c", 0.25, 0.25, 0.6509]], "relaxed_in": "r²SCAN", "starting_structure": "a guess, made by putting other elements into another crystal's structure, and relaxing or resizing it with learned potentials"}, "ground_state": {"method": "r²SCAN", "program": "dft", "energy_above_hull_meV_per_atom": 0, "magnetic_order": "none"}, "notes_on_the_results": {"notes": ["The plasma frequency is 2.64 eV in the ab plane and 0.90 along c, with a root mean square of 2.22. On their own k-mesh, these sums have 0.11 states per eV and atom at the Fermi level.", "The resistivity times λ is 45.5 × 10⁻¹⁶ Ω m² in the ab plane and 217 along c, with a harmonic mean of 61.8."]}, "run_times": {"this_property": ["r²SCAN single point with band energies, 2 runs (8 atoms, 300 k-points): 14 s (bands at 65 k-points) and 16 s (bands at 147 k-points) on 4 vCPUs (AMD EPYC).", "r²SCAN single point with band energies, 3 runs (8 atoms, 300 k-points): from 10 s to 17 s (both of those: bands at 320 k-points) on 16 vCPUs (AMD EPYC), summing to 39 s.", "BoltzTraP2, band interpolation and Boltzmann transport, 3 runs (8 atoms, 3 bands): from 3 s (65 irreducible k-points) to 5 s (360 irreducible k-points) on 4 vCPUs (AMD EPYC), summing to 12 s.", "Together these used 13 vCPU-minutes."]}}